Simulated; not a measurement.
{"formula": "ScCuIn", "space_group": "P-6m2", "property": "plasma frequency and Fermi velocity", "method": {"name": "r²SCAN", "program": "The DFT code and BoltzTraP2 26.3.1", "known_error": "In our tests on 28 metals, its plasma frequencies missed the measured ones by 13% in the median and were mostly too high, most of all in the magnets Fe and FeSn, at 1.7 and 2.6 times the measured."}, "notes": ["BoltzTraP2 interpolated the bands from 297 irreducible k-points. The sums over the Fermi surface are at 300 K, without spin–orbit coupling. The plasma frequency is Drude's, unscreened. All electrons are taken to have one mean free path λ, which isn't calculated. Correlations that make electrons heavier are left out."], "structure": {"cell": {"a": 4.481, "c": 3.271}, "sites": [["Sc", "1a", 0, 0, 0], ["Cu", "1d", "1/3", "2/3", 0.5], ["In", "1f", "2/3", "1/3", 0.5]], "relaxed_in": "r²SCAN", "starting_structure": "a guess, made by putting other elements into a known structure and scaling its cell"}, "values": {"plasma_frequency_eV": 4.89, "rms_fermi_velocity_1e5_m_per_s": 5.39, "resistivity_times_mean_free_path_1e-16_ohm_m2": 11.8, "lowest_plasma_frequency_eV": 3.95, "highest_plasma_frequency_eV": 6.37, "resistivity_times_mean_free_path_along_best_axis_1e-16_ohm_m2": 7.22, "resistivity_times_mean_free_path_along_worst_axis_1e-16_ohm_m2": 17.3}, "ground_state": {"method": "r²SCAN", "program": "dft", "energy_above_hull_meV_per_atom": 68, "magnetic_order": "none"}, "notes_on_the_results": {"notes": ["The plasma frequency is 3.95 eV in the ab plane and 6.37 along c, with a root mean square of 4.89. On their own k-mesh, these sums have 0.60 states per eV and atom at the Fermi level.", "The resistivity times λ is 17.3 × 10⁻¹⁶ Ω m² in the ab plane and 7.22 along c, with a harmonic mean of 11.8.", "The remaining notes are on the crystal's structure and ground state.", "The crystal lies 68 meV per atom above another structure of this formula, one built by analogy with a form of YCuIn, in space group P-62m."]}, "run_times": {"this_property": ["r²SCAN single point with band energies, 3 runs (3 atoms, 972 k-points): from 18 s (bands at 128 k-points) to 30 s (bands at 320 k-points) on 4 vCPUs (Intel Xeon), summing to 68 s.", "BoltzTraP2, band interpolation and Boltzmann transport, 2 runs (3 atoms, 4 bands): 9 s (297 irreducible k-points) and 10 s (128 irreducible k-points) on 4 vCPUs (AMD EPYC).", "Together these used 5.8 vCPU-minutes."]}}